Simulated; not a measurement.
{"material": "P6₃/mmc WSe₂(0001) on I-42m Ag₂ZnSnS₄(001)", "family": "junctions of semiconductors and insulators", "design": {"substrate": "Ag2ZnSnS4", "film": "WSe2", "fit": 1}, "method": "One abrupt interface between two stoichiometric slabs in vacuum, at 0 K, with the film strained to the substrate. Indices are on the axes of each space group's standard setting. Each crystal was relaxed beforehand in r²SCAN+rVV10 in VASP. The learned potential PET-MAD ranked its faces and endings, and with D3 chose the arrangement, and but for magnetic metals and some other magnets set the film's thinning and inner displacements and each slab's far face, which DFT holds as they are. r²SCAN+rVV10 in our DFT code (PAW, 480 eV, dipole correction) relaxed up to 6 Å on each side of the interface, and the same atoms of each slab alone, for up to three pairs of endings. The values are those of the pair with the highest work of separation less the cost of its two cuts, which is the potential's less what the bare slabs gain in DFT. Band edges are those of the unstrained bulk crystals in HSE06, plus any spin–orbit shift from r²SCAN in VASP, lined up by the atoms' potentials in each slab's middle, and followed to the interface along any field there.", "check_against_measurements": {"summary": "The valence offsets were compared with published measurements on 103 pairs, whatever face was measured, and the conduction offsets on 40, many of them derived from measured gaps. They were 0.91 and 0.93 eV off (root mean square). Half of the valence offsets were within 0.38 eV, but 19 missed by over 1 eV, and the worst by 3.9 eV. Sorted afterwards, those with a face that is said to be made neutral by a partly filled plane, or with a warning of a field, did no better than predicting no change, and those with a gap of over 6 eV were about 1.2 eV off. The work and the dipole are unchecked. About a fifth of the library was added after this comparison: most of its magnets, ordered alloys and semimetals, every crystal of over 24 atoms, and those with Pr, Nd or a noble gas.", "properties": {"valence offset": {"bar": "missed, with a mean error in a change of 0.92 eV, against a bar of 0.35 and 1.76 for predicting no change", "least_change_taken_as_resolved": "0.95 eV"}, "conduction offset": {"bar": "missed, with a mean error in a change of 0.70 eV, against a bar of 0.35 and 1.42 for predicting no change", "least_change_taken_as_resolved": "0.95 eV"}}}, "warnings": ["Nothing tests how far the two crystals would react in time, or whether this interface could be grown. Other faces, endings or oxygen contents can give very different values."], "caution": "Some of these results are doubtful; see the notes after them.", "substrate": {"formula": "Ag2ZnSnS4", "space_group": "I-42m", "lattice_lengths_A": [5.451, 5.451, 12.152], "face": "(001)", "cells_in_the_ending": 1, "outer_planes_before_relaxing": "Ag, S₂ at 1.6 Å (the cut goes through a plane of Ag₂, and leaves it partly filled, with Ag)", "on_the_relaxed_bare_face": "each element's outermost atom lies at a depth of 0.0 Å for Ag, 0.4 Å for S, 1.8 Å for Zn and 1.9 Å for Sn", "hse06_gap_eV": 1.32, "r2scan_rvv10_gap_without_spin_orbit_coupling_eV": 0.64, "spin_orbit_coupling_included": true, "bare_ionisation_energy_eV": 5.62, "bare_electron_affinity_eV": 4.3}, "film": {"formula": "WSe2", "space_group": "P6_3/mmc", "lattice_lengths_A": [3.299, 3.299, 13.083], "face": "(0001)", "cells_in_the_ending": 1, "outer_planes_before_relaxing": "Se, W at 1.7 Å", "on_the_relaxed_bare_face": "each element's outermost atom lies at a depth of 0.0 Å for Se and 1.7 Å for W", "note": "The lattice lengths are the unstrained crystal's, and the bare levels the strained film's.", "hse06_gap_eV": 1.42, "r2scan_rvv10_gap_without_spin_orbit_coupling_eV": 1.12, "spin_orbit_coupling_included": true, "bare_ionisation_energy_eV": 4.97, "bare_electron_affinity_eV": 3.56}, "fit": "10 cells of WSe₂(0001) on 3 of Ag₂ZnSnS₄(001), with [1-100] along [100], in 89.1 Å² and 216 atoms; the film is strained by −0.9% and −4.6% in the plane and +1.8% along its normal", "values": {"valence_offset_eV": 0.15, "conduction_offset_eV": 0.24, "work_of_separation_J_per_m2": 0.4, "shortest_distance_across_A": 2.72, "interface_dipole_eV": -0.5, "alignment": "staggered (type II), with the lower conduction edge in Ag₂ZnSnS₄ and the higher valence edge in WSe₂"}, "standard_errors": {}, "definitions": {"valence_offset_eV": "The film's valence edge less the substrate's.", "conduction_offset_eV": "The film's conduction edge less the substrate's.", "work_of_separation_J_per_m2": "The energy to part the interface into two relaxed slabs, with the film still strained.", "shortest_distance_across_A": "The shortest distance between an atom of the substrate and one of the film.", "interface_dipole_eV": "How far joining raises the film's levels against the substrate's, from where a common vacuum level puts them."}, "search": ["the learned potential PET-MAD, with D3's dispersion, relaxed 32 placings, and has a work of separation of 0.46 J/m² for this one", "Ag₂ZnSnS₄ ends, before relaxing and in one cell of its face, in Ag, S₂ at 1.6 Å (the cut goes through a plane of Ag₂, and leaves it partly filled, with Ag)", "WSe₂ ends, before relaxing and in one cell of its face, in Se, W at 1.7 Å"], "other_endings": [], "bonding": "shortest distance across 2.72 Å (Se–Ag, the film's atom first); contacts within 1.17 times their covalent radii and 0.7 Å of both atoms' shortest: Se–Ag 3.4 per nm² at 2.72–2.94 Å", "structure": {"cell_A": [[5.451, 0.0, 0.0], [0.0, 16.352, 0.0], [0.0, 0.0, 64.0]], "symbols": "Ag S S Zn Sn S S Ag Ag S S Zn Sn S S Ag Ag S S Zn Sn S S Ag Ag S S Zn Sn S S Ag Ag S S Zn Sn S S Ag Ag S S Zn Sn S S Ag Ag S S Zn Sn S S Ag Ag S S Zn Sn S S Ag Ag S S Zn Sn S S Ag Ag S S Zn Sn S S Ag Ag S S Zn Sn S S Ag Ag S S Zn Sn S S Ag Se W Se Se W Se Se W Se Se W Se Se W Se Se W Se Se W Se Se W Se Se W Se Se W Se Se W Se Se W Se Se W Se Se W Se Se W Se Se W Se Se W Se Se W Se Se W Se Se W Se Se W Se Se W Se Se W Se Se W Se Se W Se Se W Se Se W Se Se W Se Se W Se Se W Se Se W Se Se W Se Se W Se Se W Se Se W Se Se W Se Se W Se Se W Se Se W Se Se W Se", "substrate_atoms": 96, "positions_from_the_learned_potential_A": [[2.72, 0.0, 7.76], [1.13, 1.62, 8.17], [4.31, 3.84, 8.17], [2.72, 2.73, 9.56], [5.45, 0.0, 9.62], [4.03, 1.4, 11.01], [1.42, 4.07, 11.01], [0.0, 2.73, 12.65], [2.73, 0.0, 12.65], [4.12, 4.12, 14.29], [1.33, 1.33, 14.29], [0.0, 0.0, 15.69], [2.73, 2.73, 15.69], [1.33, 4.12, 17.08], [4.12, 1.33, 17.08], [2.73, 0.0, 18.72], [0.0, 2.73, 18.72], [1.4, 1.4, 20.36], [4.05, 4.05, 20.36], [2.73, 2.73, 21.76], [0.0, 0.0, 21.76], [4.05, 1.4, 23.16], [1.4, 4.05, 23.16], [0.0, 2.73, 24.8], [2.73, 0.0, 24.8], [4.14, 4.1, 26.43], [1.29, 1.32, 26.44], [5.43, 16.35, 27.88], [2.72, 2.71, 27.82], [1.55, 4.3, 29.22], [3.92, 1.15, 29.26], [5.38, 2.79, 30.16], [2.72, 5.46, 7.76], [1.13, 7.08, 8.17], [4.31, 9.29, 8.17], [2.72, 8.18, 9.56], [5.45, 5.45, 9.62], [4.03, 6.85, 11.01], [1.42, 9.52, 11.01], [0.0, 8.18, 12.65], [2.73, 5.45, 12.65], [4.12, 9.57, 14.29], [1.33, 6.78, 14.29], [0.0, 5.45, 15.69], [2.73, 8.18, 15.69], [1.33, 9.57, 17.08], [4.12, 6.78, 17.08], [2.73, 5.45, 18.72], [0.0, 8.18, 18.72], [1.4, 6.85, 20.36], [4.05, 9.5, 20.36], [2.73, 8.18, 21.76], [0.0, 5.45, 21.76], [4.05, 6.85, 23.16], [1.4, 9.5, 23.16], [0.0, 8.18, 24.8], [2.73, 5.45, 24.8], [4.14, 9.55, 26.44], [1.29, 6.78, 26.44], [5.44, 5.43, 27.87], [2.71, 8.17, 27.83], [1.53, 9.75, 29.26], [3.89, 6.58, 29.23], [0.04, 8.12, 30.1], [2.72, 10.91, 7.76], [1.13, 12.53, 8.17], [4.31, 14.74, 8.17], [2.72, 13.63, 9.56], [5.45, 10.91, 9.62], [4.03, 12.3, 11.01], [1.42, 14.97, 11.01], [0.0, 13.63, 12.65], [2.73, 10.9, 12.65], [4.12, 15.02, 14.29], [1.33, 12.23, 14.29], [0.0, 10.9, 15.69], [2.73, 13.63, 15.69], [1.33, 15.02, 17.08], [4.12, 12.23, 17.08], [2.73, 10.9, 18.72], [0.0, 13.63, 18.72], [1.4, 12.3, 20.36], [4.05, 14.96, 20.36], [2.73, 13.63, 21.76], [0.0, 10.9, 21.76], [4.05, 12.3, 23.16], [1.4, 14.96, 23.16], [0.0, 13.63, 24.8], [2.73, 10.9, 24.8], [4.14, 15.01, 26.44], [1.29, 12.22, 26.44], [5.44, 10.88, 27.87], [2.71, 13.62, 27.82], [1.53, 15.2, 29.22], [3.91, 12.04, 29.22], [5.44, 13.63, 30.12], [1.7, 3.76, 56.24], [2.6, 2.12, 54.54], [1.7, 3.76, 52.85], [2.6, 2.13, 49.5], [1.71, 3.76, 47.8], [2.6, 2.13, 46.11], [1.71, 3.77, 42.84], [2.6, 2.13, 41.15], [1.71, 3.77, 39.45], [2.65, 2.14, 36.11], [1.76, 3.77, 34.41], [2.65, 2.13, 32.71], [1.7, 7.03, 56.24], [2.6, 5.39, 54.54], [1.7, 7.03, 52.85], [2.6, 5.4, 49.5], [1.71, 7.03, 47.8], [2.6, 5.4, 46.11], [1.71, 7.04, 42.84], [2.6, 5.4, 41.15], [1.71, 7.04, 39.45], [2.65, 5.41, 36.1], [1.77, 7.05, 34.41], [2.65, 5.41, 32.7], [4.43, 5.39, 56.24], [5.32, 3.76, 54.54], [4.43, 5.39, 52.85], [5.33, 3.76, 49.5], [4.43, 5.4, 47.8], [5.33, 3.76, 46.11], [4.44, 5.4, 42.84], [5.33, 3.77, 41.15], [4.44, 5.4, 39.45], [5.37, 3.78, 36.11], [4.47, 5.41, 34.41], [5.37, 3.77, 32.73], [1.7, 10.3, 56.24], [2.6, 8.67, 54.54], [1.7, 10.3, 52.85], [2.6, 8.67, 49.5], [1.71, 10.3, 47.8], [2.6, 8.67, 46.11], [1.71, 10.31, 42.84], [2.6, 8.67, 41.15], [1.71, 10.31, 39.45], [2.65, 8.68, 36.11], [1.76, 10.32, 34.41], [2.66, 8.69, 32.71], [4.43, 8.67, 56.24], [5.32, 7.03, 54.54], [4.43, 8.66, 52.85], [5.33, 7.03, 49.5], [4.43, 8.67, 47.8], [5.33, 7.03, 46.11], [4.44, 8.67, 42.84], [5.33, 7.04, 41.15], [4.44, 8.67, 39.45], [5.38, 7.05, 36.11], [4.48, 8.69, 34.41], [5.39, 7.05, 32.72], [1.7, 13.57, 56.24], [2.6, 11.94, 54.54], [1.7, 13.57, 52.85], [2.6, 11.94, 49.5], [1.71, 13.58, 47.8], [2.6, 11.94, 46.11], [1.71, 13.58, 42.84], [2.6, 11.94, 41.15], [1.71, 13.58, 39.45], [2.65, 11.94, 36.12], [1.77, 13.59, 34.43], [2.65, 11.95, 32.72], [4.43, 11.94, 56.24], [5.32, 10.3, 54.54], [4.43, 11.93, 52.85], [5.33, 10.3, 49.5], [4.43, 11.94, 47.8], [5.33, 10.3, 46.11], [4.44, 11.94, 42.84], [5.33, 10.31, 41.15], [4.44, 11.94, 39.45], [5.38, 10.31, 36.11], [4.48, 11.94, 34.42], [5.38, 10.32, 32.71], [1.7, 0.49, 56.24], [2.6, 15.21, 54.54], [1.7, 0.49, 52.85], [2.6, 15.21, 49.5], [1.71, 0.49, 47.8], [2.6, 15.21, 46.11], [1.71, 0.5, 42.84], [2.6, 15.21, 41.15], [1.71, 0.5, 39.45], [2.65, 15.23, 36.12], [1.76, 0.5, 34.42], [2.66, 15.22, 32.72], [4.43, 15.21, 56.24], [5.32, 13.57, 54.54], [4.43, 15.2, 52.85], [5.33, 13.58, 49.5], [4.43, 15.21, 47.8], [5.33, 13.58, 46.11], [4.44, 15.22, 42.84], [5.33, 13.58, 41.15], [4.44, 15.21, 39.45], [5.38, 13.58, 36.12], [4.48, 15.23, 34.43], [5.38, 13.59, 32.76], [4.43, 2.12, 56.24], [5.32, 0.49, 54.54], [4.43, 2.12, 52.85], [5.33, 0.49, 49.5], [4.43, 2.13, 47.8], [5.33, 0.49, 46.11], [4.44, 2.13, 42.84], [5.33, 0.5, 41.15], [4.44, 2.13, 39.45], [5.38, 0.51, 36.12], [4.48, 2.13, 34.42], [5.38, 0.5, 32.72]], "relaxed_positions_A": [[2.72, 0.0, 7.76], [1.13, 1.62, 8.17], [4.31, 3.84, 8.17], [2.72, 2.73, 9.56], [5.45, 0.0, 9.62], [4.03, 1.4, 11.01], [1.42, 4.07, 11.01], [0.0, 2.73, 12.65], [2.73, 0.0, 12.65], [4.12, 4.12, 14.29], [1.33, 1.33, 14.29], [0.0, 0.0, 15.69], [2.73, 2.73, 15.69], [1.33, 4.12, 17.08], [4.12, 1.33, 17.08], [2.73, 0.0, 18.72], [0.0, 2.73, 18.72], [1.4, 1.4, 20.36], [4.05, 4.05, 20.36], [2.73, 2.73, 21.76], [0.0, 0.0, 21.76], [4.05, 1.4, 23.16], [1.4, 4.05, 23.16], [0.0, 2.73, 24.8], [2.73, 0.0, 24.8], [4.14, 4.1, 26.45], [1.3, 1.33, 26.45], [5.44, 16.35, 27.88], [2.72, 2.71, 27.83], [1.57, 4.32, 29.26], [3.89, 1.13, 29.28], [5.42, 2.76, 30.02], [2.72, 5.46, 7.76], [1.13, 7.08, 8.17], [4.31, 9.29, 8.17], [2.72, 8.18, 9.56], [5.45, 5.45, 9.62], [4.03, 6.85, 11.01], [1.42, 9.52, 11.01], [0.0, 8.18, 12.65], [2.73, 5.45, 12.65], [4.12, 9.57, 14.29], [1.33, 6.78, 14.29], [0.0, 5.45, 15.69], [2.73, 8.18, 15.69], [1.33, 9.57, 17.08], [4.12, 6.78, 17.08], [2.73, 5.45, 18.72], [0.0, 8.18, 18.72], [1.4, 6.85, 20.36], [4.05, 9.5, 20.36], [2.73, 8.18, 21.76], [0.0, 5.45, 21.76], [4.05, 6.85, 23.16], [1.4, 9.5, 23.16], [0.0, 8.18, 24.8], [2.73, 5.45, 24.8], [4.14, 9.56, 26.45], [1.3, 6.79, 26.45], [5.44, 5.44, 27.88], [2.72, 8.17, 27.83], [1.56, 9.77, 29.28], [3.87, 6.58, 29.26], [0.03, 8.14, 29.99], [2.72, 10.91, 7.76], [1.13, 12.53, 8.17], [4.31, 14.74, 8.17], [2.72, 13.63, 9.56], [5.45, 10.91, 9.62], [4.03, 12.3, 11.01], [1.42, 14.97, 11.01], [0.0, 13.63, 12.65], [2.73, 10.9, 12.65], [4.12, 15.02, 14.29], [1.33, 12.23, 14.29], [0.0, 10.9, 15.69], [2.73, 13.63, 15.69], [1.33, 15.02, 17.08], [4.12, 12.23, 17.08], [2.73, 10.9, 18.72], [0.0, 13.63, 18.72], [1.4, 12.3, 20.36], [4.05, 14.96, 20.36], [2.73, 13.63, 21.76], [0.0, 10.9, 21.76], [4.05, 12.3, 23.16], [1.4, 14.96, 23.16], [0.0, 13.63, 24.8], [2.73, 10.9, 24.8], [4.14, 15.02, 26.44], [1.3, 12.23, 26.44], [5.45, 10.89, 27.88], [2.72, 13.62, 27.81], [1.55, 15.21, 29.24], [3.89, 12.03, 29.24], [5.44, 13.62, 30.03], [1.81, 3.77, 56.17], [2.7, 2.13, 54.47], [1.81, 3.77, 52.77], [2.7, 2.14, 49.43], [1.81, 3.77, 47.73], [2.7, 2.14, 46.03], [1.81, 3.78, 42.77], [2.71, 2.14, 41.07], [1.81, 3.78, 39.37], [2.64, 2.14, 36.12], [1.75, 3.77, 34.41], [2.64, 2.13, 32.71], [1.81, 7.04, 56.17], [2.7, 5.4, 54.47], [1.81, 7.04, 52.77], [2.7, 5.41, 49.43], [1.81, 7.04, 47.73], [2.7, 5.41, 46.03], [1.81, 7.05, 42.77], [2.71, 5.41, 41.07], [1.81, 7.05, 39.37], [2.64, 5.4, 36.12], [1.76, 7.04, 34.41], [2.64, 5.41, 32.7], [4.53, 5.4, 56.17], [5.42, 3.77, 54.47], [4.53, 5.4, 52.77], [5.43, 3.77, 49.43], [4.54, 5.41, 47.73], [5.43, 3.77, 46.03], [4.54, 5.41, 42.77], [5.43, 3.78, 41.07], [4.54, 5.41, 39.37], [5.37, 3.77, 36.1], [4.47, 5.41, 34.41], [5.36, 3.76, 32.72], [1.81, 10.31, 56.17], [2.7, 8.67, 54.47], [1.81, 10.31, 52.77], [2.7, 8.68, 49.43], [1.81, 10.31, 47.73], [2.7, 8.68, 46.03], [1.81, 10.32, 42.77], [2.71, 8.68, 41.07], [1.81, 10.32, 39.37], [2.64, 8.68, 36.11], [1.75, 10.31, 34.41], [2.65, 8.68, 32.71], [4.53, 8.67, 56.17], [5.42, 7.04, 54.47], [4.53, 8.67, 52.77], [5.43, 7.04, 49.43], [4.54, 8.68, 47.73], [5.43, 7.04, 46.03], [4.54, 8.68, 42.77], [5.43, 7.05, 41.07], [4.54, 8.68, 39.37], [5.37, 7.04, 36.11], [4.48, 8.68, 34.41], [5.38, 7.05, 32.72], [1.81, 13.58, 56.17], [2.7, 11.94, 54.47], [1.81, 13.58, 52.77], [2.7, 11.95, 49.43], [1.81, 13.58, 47.73], [2.7, 11.95, 46.03], [1.81, 13.59, 42.77], [2.71, 11.95, 41.07], [1.81, 13.59, 39.37], [2.64, 11.94, 36.13], [1.76, 13.58, 34.43], [2.64, 11.95, 32.71], [4.53, 11.94, 56.17], [5.42, 10.31, 54.47], [4.53, 11.94, 52.77], [5.43, 10.31, 49.43], [4.54, 11.95, 47.73], [5.43, 10.31, 46.03], [4.54, 11.95, 42.77], [5.43, 10.32, 41.07], [4.54, 11.95, 39.37], [5.37, 10.31, 36.12], [4.47, 11.94, 34.42], [5.36, 10.32, 32.71], [1.81, 0.5, 56.17], [2.7, 15.21, 54.47], [1.81, 0.49, 52.77], [2.7, 15.22, 49.43], [1.81, 0.5, 47.73], [2.7, 15.22, 46.03], [1.81, 0.51, 42.77], [2.71, 15.22, 41.07], [1.81, 0.5, 39.37], [2.64, 15.22, 36.13], [1.75, 0.5, 34.42], [2.65, 15.22, 32.72], [4.53, 15.21, 56.17], [5.42, 13.58, 54.47], [4.53, 15.21, 52.77], [5.43, 13.58, 49.43], [4.54, 15.22, 47.73], [5.43, 13.58, 46.03], [4.54, 15.22, 42.77], [5.43, 13.59, 41.07], [4.54, 15.22, 39.37], [5.37, 13.58, 36.12], [4.47, 15.23, 34.43], [5.37, 13.59, 32.76], [4.53, 2.13, 56.17], [5.42, 0.5, 54.47], [4.53, 2.13, 52.77], [5.43, 0.5, 49.43], [4.54, 2.14, 47.73], [5.43, 0.5, 46.03], [4.54, 2.14, 42.77], [5.43, 0.51, 41.07], [4.54, 2.14, 39.37], [5.37, 0.51, 36.13], [4.47, 2.13, 34.42], [5.37, 0.5, 32.72]], "largest_force_eV_per_A": 0.053}, "notes_on_the_results": {"known_limit": "Our DFT code often warns that a k-mesh, which is shifted off Γ, lacks the crystal's symmetry. For 107 bulk crystals with that warning, the HSE06 gaps were within 0.1 eV of VASP's. Its effect on the slabs is untested. ", "warnings": ["Ag₂ZnSnS₄'s bare levels, and so the dipole, are those of its partly filled plane, and may be far from a real surface's. So may the line-up, where the crystals hardly bond."]}, "run_times": ["structure search with the learned potential PET-MAD and D3 (216 atoms): 260 s on 16 vCPUs (Intel Xeon).", "r²SCAN+rVV10 potentials and edges of a bulk crystal in our DFT code, 2 runs (6 to 8 atoms): 5 to 6 s each on 16 vCPUs (AMD EPYC).", "HSE06 band edges of a bulk crystal in our DFT code, 2 runs (6 to 8 atoms): 12 to 15 s each on 16 vCPUs (AMD EPYC).", "r²SCAN+rVV10 relaxation of a slab in our DFT code (216 atoms): 788 s on 60 vCPUs (Intel Xeon).", "r²SCAN+rVV10 single point of a slab in our DFT code (216 atoms): 231 s on 60 vCPUs (Intel Xeon).", "r²SCAN+rVV10 relaxation of a slab in our DFT code, 2 runs (96 to 120 atoms): 108 to 404 s each on 16 vCPUs (Intel Xeon).", "r²SCAN+rVV10 single point of a slab in our DFT code, 2 runs (96 to 120 atoms): 71 to 228 s each on 16 vCPUs (Intel Xeon)."]}